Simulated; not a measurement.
{"material": "Pnma Pt₂Ge₃(001) on P-3m1 ZrSe₂(0001)", "family": "metals on semiconductors and insulators", "design": {"substrate": "ZrSe2", "film": "Pt2Ge3", "fit": 1}, "method": "One abrupt interface between two stoichiometric slabs in vacuum, at 0 K, with the film strained to the substrate. Indices are on the axes of each space group's standard setting. Each crystal was relaxed beforehand in r²SCAN+rVV10 in VASP. The learned potential PET-MAD ranked its faces and endings, and with D3 chose the arrangement, and but for magnetic metals and some other magnets set the film's thinning and inner displacements and each slab's far face, which DFT holds as they are. r²SCAN+rVV10 in our DFT code (PAW, 480 eV, dipole correction) relaxed up to 6 Å on each side of the interface, and the same atoms of each slab alone, for up to three pairs of endings. The values are those of the pair with the highest work of separation less the cost of its two cuts, which is the potential's less what the bare slabs gain in DFT. Band edges are those of the unstrained bulk crystals in HSE06, plus any spin–orbit shift from r²SCAN in VASP, lined up by the atoms' potentials in each slab's middle, and followed to the interface along any field there.", "check_against_measurements": {"summary": "The barriers were compared with published measurements on 249 pairs, whatever face was measured and with a pair's two barriers related by its measured gap, and were 0.45 eV off for electrons and 0.53 for holes (root mean square), with the largest misses on wide gaps. Their differences between two substrates under one metal beat predicting none, though for electrons only narrowly without the gaps of over 5 eV, but those between two metals on one substrate didn't: they were 0.44 eV off against 0.38, though 70% of those measured at 0.2 eV or more had the right sign. The works were compared with those of 62 pairs, mostly from liquid drops on ceramics or glass and then raised by 28% (the median by which the solid metals' calculated surface energies exceed their liquids' measured surface tensions), and were 0.76 J/m² too high on average, most of all on nitrides, SiC and diamond, and their differences were worse than predicting none (1.04 against 0.54 J/m²). The dipole is unchecked. Where two metals' barriers were calculated to differ by 0.65 eV or more, the measured difference was typically a third of that, so a ranking of metals is the calculation's, and may not hold in real contacts. The 25 electron barriers that were calculated at 0.6 eV or less, with 1.5 eV or more for holes, were 0.5 eV too low on average. About a fifth of the library was added after this comparison: most of its magnets, ordered alloys and semimetals, every crystal of over 24 atoms, and those with Pr, Nd or a noble gas. Eleven electron barriers with those metals, seven of them Cr's, were then 0.77 eV off, or 0.43 without Cr on BN, which was 2.2 eV too low. Three more were stopped unfinished.", "properties": {"electron barrier": {"bar": "missed, with an error in a change of substrate of 0.63 eV, against a bar of 0.40 and 1.31 for predicting no change", "least_change_taken_as_resolved": "0.65 eV"}, "hole barrier": {"bar": "missed, with an error in a change of substrate of 0.80 eV, against a bar of 0.40 and 1.71 for predicting no change", "least_change_taken_as_resolved": "0.8 eV"}}, "failed": {"a barrier's change between two metals on one substrate": "an error of 0.44 eV, against a bar of 0.40 and 0.38 for predicting no change", "work of separation": "an error in a change of 1.04 J/m², against a bar of 0.45 and 0.54 for predicting no change"}}, "known_limit": "Against measurements of liquid metals on crystals with a gap, this method's works of separation did worse than predicting no change. They are those of ideal, clean faces, and can be many times the measured ones, above all on diamond, SiC and nitrides.", "warnings": ["Nothing tests how far the two crystals would react in time, or whether this interface could be grown. Other faces, endings or oxygen contents can give very different values."], "caution": "Some of these results are doubtful; see the notes after them.", "substrate": {"formula": "ZrSe2", "space_group": "P-3m1", "lattice_lengths_A": [3.796, 3.796, 6.192], "face": "(0001)", "cells_in_the_ending": 1, "outer_planes_before_relaxing": "Se, Zr at 1.6 Å", "on_the_relaxed_bare_face": "each element's outermost atom lies at a depth of 0.0 Å for Se and 1.6 Å for Zr", "hse06_gap_eV": 0.85, "r2scan_rvv10_gap_without_spin_orbit_coupling_eV": 0.6, "spin_orbit_coupling_included": true, "bare_ionisation_energy_eV": 5.94, "bare_electron_affinity_eV": 5.1}, "film": {"formula": "Pt2Ge3", "space_group": "Pnma", "lattice_lengths_A": [16.372, 3.434, 6.205], "face": "(001)", "cells_in_the_ending": 1, "outer_planes_before_relaxing": "Ge₂, PtGe at 0.7 Å, Pt at 0.9 Å, Pt₂ at 1.5 Å", "on_the_relaxed_bare_face": "each element's outermost atom lies at a depth of 0.0 Å for Ge and 1.2 Å for Pt", "note": "The lattice lengths are the unstrained crystal's, and the bare levels the strained film's.", "bare_work_function_eV": 4.69}, "fit": "2 cells of Pt₂Ge₃(001) on 9 of ZrSe₂(0001), with [010] along [1-100], in 112.3 Å² and 188 atoms; the film is strained by +4.3% and −4.3% in the plane and +0.1% along its normal", "values": {"electron_barrier_eV": 0.16, "hole_barrier_eV": 0.69, "work_of_separation_J_per_m2": 0.52, "shortest_distance_across_A": 2.5, "interface_dipole_eV": -0.56}, "standard_errors": {"electron_barrier_eV": 0.2, "hole_barrier_eV": 0.2, "interface_dipole_eV": 0.2}, "definitions": {"electron_barrier_eV": "The substrate's conduction edge less the Fermi level.", "hole_barrier_eV": "The Fermi level less the substrate's valence edge.", "work_of_separation_J_per_m2": "The energy to part the interface into two relaxed slabs, with the film still strained.", "shortest_distance_across_A": "The shortest distance between an atom of the substrate and one of the film.", "interface_dipole_eV": "How far joining raises the film's levels against the substrate's, from where a common vacuum level puts them.", "standard_errors": "Rough allowances for tied endings, a field in a slab, charge in r²SCAN's bands or a semimetal's gap on the k-mesh. They aren't statistical, and leave out the method's own error."}, "search": ["the learned potential PET-MAD, with D3's dispersion, relaxed 32 placings of 2 pairs of endings, and has a work of separation of 0.70 J/m² for this one", "ZrSe₂ ends, before relaxing and in one cell of its face, in Se, Zr at 1.6 Å", "Pt₂Ge₃ ends, before relaxing and in one cell of its face, in Ge₂, PtGe at 0.7 Å, Pt at 0.9 Å, Pt₂ at 1.5 Å"], "other_endings": ["in the same DFT with Pt₂Ge₃ ending in Ge, Pt at 0.9 Å, PtGe at 1.6 Å, Ge at 2.2 Å (the cut goes through a plane of Ge₂, and leaves it partly filled, with Ge), which ranks 0.34 J/m² behind: electron barrier 0.17 eV, hole barrier 0.68 eV, dipole −0.54 eV and work of separation 0.32 J/m², with a bare work function of 4.72 eV for Pt₂Ge₃ and Ge–Se nearest across (its joined cell's furthest atom, of Ge, moved 0.63 Å; less sure, for charge in r²SCAN's own bands)"], "bonding": "shortest distance across 2.50 Å (Ge–Se, the film's atom first); contacts within 1.17 times their covalent radii and 0.7 Å of both atoms' shortest: Ge–Se 4.5 per nm² at 2.50–2.78 Å", "structure": {"cell_A": [[0.0, 6.575, 0.0], [-17.082, -3.287, 0.0], [0.0, 0.0, 50.4]], "symbols": "Se Zr Se Se Zr Se Se Zr Se Se Zr Se Se Zr Se Se Zr Se Se Zr Se Se Zr Se Se Zr Se Se Zr Se Se Zr Se Se Zr Se Se Zr Se Se Zr Se Se Zr Se Se Zr Se Se Zr Se Se Zr Se Se Zr Se Se Zr Se Se Zr Se Se Zr Se Se Zr Se Se Zr Se Se Zr Se Se Zr Se Se Zr Se Se Zr Se Se Zr Se Se Zr Se Se Zr Se Se Zr Se Se Zr Se Se Zr Se Se Zr Se Se Zr Se Ge Ge Ge Pt Pt Pt Pt Ge Ge Ge Ge Ge Ge Pt Pt Pt Pt Ge Ge Ge Ge Ge Ge Pt Pt Pt Pt Ge Ge Ge Ge Ge Ge Pt Pt Pt Pt Ge Ge Ge Ge Ge Ge Pt Pt Pt Pt Ge Ge Ge Ge Ge Ge Pt Pt Pt Pt Ge Ge Ge Ge Ge Ge Pt Pt Pt Pt Ge Ge Ge Ge Ge Ge Pt Pt Pt Pt Ge Ge Ge", "substrate_atoms": 108, "positions_from_the_learned_potential_A": [[-13.28, 1.1, 7.58], [-15.19, -0.01, 9.15], [-15.19, 2.19, 10.7], [-13.29, 1.1, 13.72], [-15.18, 0.0, 15.29], [-15.18, 2.19, 16.86], [-13.29, 1.1, 19.91], [-15.18, 0.0, 21.48], [-15.18, 2.19, 23.05], [-13.27, 1.17, 26.16], [-15.1, 0.07, 27.7], [-15.24, 2.3, 29.34], [-9.49, 1.1, 7.58], [-11.39, -0.01, 9.15], [-11.39, 2.19, 10.7], [-9.49, 1.1, 13.72], [-11.39, 0.0, 15.29], [-11.39, 2.19, 16.86], [-9.49, 1.1, 19.91], [-11.39, 0.0, 21.48], [-11.39, 2.19, 23.05], [-9.56, 1.13, 26.08], [-11.41, 0.01, 27.69], [-11.34, 2.19, 29.33], [-11.39, 4.38, 7.58], [-13.29, 3.28, 9.15], [-13.29, -1.09, 10.7], [-11.39, -2.19, 13.72], [-13.29, 3.29, 15.29], [-13.29, -1.1, 16.86], [-11.39, -2.19, 19.91], [-13.29, 3.29, 21.48], [-13.29, -1.1, 23.05], [-11.42, -2.19, 26.14], [-13.3, 3.35, 27.77], [-13.3, -1.02, 29.34], [-5.69, 1.1, 7.58], [-7.6, -0.01, 9.15], [-7.59, 2.19, 10.7], [-5.69, 1.1, 13.72], [-7.59, 0.0, 15.29], [-7.59, 2.19, 16.86], [-5.69, 1.1, 19.91], [-7.59, 0.0, 21.48], [-7.59, 2.19, 23.05], [-5.7, 1.0, 25.97], [-7.7, -0.06, 27.5], [-7.49, 2.13, 29.1], [-7.59, 4.38, 7.58], [-9.49, 3.28, 9.15], [-9.49, -1.09, 10.7], [-7.59, 4.38, 13.72], [-9.49, 3.29, 15.29], [-9.49, -1.1, 16.86], [-7.59, 4.38, 19.91], [-9.49, 3.29, 21.48], [-9.49, -1.1, 23.05], [-7.65, 4.32, 26.02], [-9.55, 3.34, 27.66], [-9.46, -1.1, 29.26], [-1.9, 1.1, 7.58], [-3.8, -0.01, 9.15], [-3.8, 2.19, 10.7], [-1.9, 1.1, 13.72], [-3.8, 0.0, 15.29], [-3.8, 2.19, 16.86], [-1.9, 1.1, 19.91], [-3.8, 0.0, 21.48], [-3.8, 2.19, 23.05], [-1.86, 1.08, 25.97], [-3.73, 0.07, 27.53], [-3.8, 2.25, 29.14], [-3.79, 4.38, 7.58], [-5.7, 3.28, 9.15], [-5.7, -1.09, 10.7], [-3.8, 4.38, 13.72], [-5.69, 3.29, 15.29], [-5.69, 5.48, 16.86], [-3.8, 4.38, 19.91], [-5.69, 3.29, 21.48], [-5.69, 5.48, 23.05], [-3.78, 4.44, 25.95], [-5.63, 3.21, 27.41], [-5.71, 5.42, 29.02], [-15.18, -2.19, 7.58], [-0.0, 6.57, 9.15], [-0.0, 2.19, 10.7], [-15.18, -2.19, 13.72], [0.0, 0.0, 15.29], [-0.0, 2.19, 16.86], [-15.18, -2.19, 19.91], [0.0, 0.0, 21.48], [-0.0, 2.19, 23.05], [-15.11, -2.12, 26.12], [-17.02, 3.24, 27.49], [-0.09, 2.18, 29.09], [-17.08, 1.1, 7.58], [-1.9, 3.28, 9.15], [-1.9, 5.48, 10.7], [-17.08, 1.1, 13.72], [-1.9, 3.29, 15.29], [-1.9, 5.48, 16.86], [-17.08, 1.1, 19.91], [-1.9, 3.29, 21.48], [-1.9, 5.48, 23.05], [-17.01, 1.06, 26.03], [-1.94, 3.3, 27.47], [-1.86, 5.48, 29.13], [-8.41, 3.41, 42.82], [-14.03, 3.42, 42.53], [-3.34, 3.41, 41.94], [-15.71, 1.77, 41.85], [-10.14, 1.76, 41.77], [-1.67, 1.77, 41.27], [-7.31, 1.77, 41.25], [-11.9, 3.41, 41.2], [-5.51, 3.41, 40.72], [-17.05, 0.13, 40.45], [-14.62, 1.77, 39.66], [-9.22, 1.77, 39.52], [-2.7, 1.77, 39.04], [-7.43, 3.42, 38.83], [-12.91, 3.41, 38.83], [-4.42, 3.42, 38.29], [-16.0, 0.13, 38.19], [-11.22, 1.77, 38.0], [-0.69, 1.77, 37.51], [-6.1, 1.77, 37.35], [-8.51, 3.42, 36.63], [-13.97, 3.46, 36.47], [-3.31, 3.38, 35.98], [-15.57, 1.66, 35.76], [-10.2, 1.78, 35.65], [-1.65, 1.61, 35.16], [-7.23, 1.81, 35.12], [-11.94, 3.43, 34.97], [-5.36, 3.37, 34.48], [-0.17, 3.47, 34.42], [-14.4, 1.74, 33.51], [-9.1, 1.79, 33.2], [-2.54, 1.73, 32.8], [-7.37, 3.6, 32.76], [-12.95, 3.62, 32.75], [-4.43, 3.16, 32.18], [-16.12, 0.36, 32.23], [-11.42, 1.81, 32.09], [-0.38, 1.75, 31.54], [-6.52, 1.8, 31.4], [-8.41, 0.13, 42.82], [-14.03, 0.13, 42.53], [-3.34, 0.12, 41.94], [-15.71, -1.51, 41.85], [-10.14, -1.53, 41.77], [-1.67, 5.06, 41.27], [-7.31, 5.06, 41.25], [-11.9, 0.12, 41.2], [-5.51, 0.13, 40.72], [-17.05, -3.16, 40.45], [-14.62, -1.52, 39.66], [-9.22, -1.52, 39.52], [-2.7, 5.06, 39.04], [-7.43, 0.13, 38.83], [-12.91, 0.13, 38.83], [-4.42, 0.13, 38.29], [-16.0, 3.42, 38.19], [-11.22, -1.52, 38.0], [-0.69, 5.06, 37.51], [-6.1, 5.06, 37.35], [-8.51, 0.13, 36.63], [-13.83, 0.05, 36.47], [-3.48, 0.18, 36.02], [-15.72, -1.42, 35.73], [-10.19, -1.53, 35.71], [-1.79, 5.2, 35.18], [-7.15, 5.04, 35.17], [-11.88, 0.11, 34.9], [-5.45, 0.18, 34.51], [-16.91, -3.24, 34.39], [-14.84, -1.48, 33.36], [-9.22, -1.5, 33.35], [-2.98, 5.1, 32.89], [-7.39, -0.03, 32.74], [-12.88, -0.07, 32.66], [-4.5, 0.41, 32.25], [-16.01, 3.16, 32.08], [-11.14, -1.57, 31.85], [-0.9, 5.1, 31.58], [-5.8, 5.07, 31.47]], "relaxed_positions_A": [[-13.28, 1.1, 7.58], [-15.19, -0.01, 9.15], [-15.19, 2.19, 10.7], [-13.29, 1.1, 13.72], [-15.18, 0.0, 15.29], [-15.18, 2.19, 16.86], [-13.29, 1.1, 19.91], [-15.18, 0.0, 21.48], [-15.18, 2.19, 23.05], [-13.25, 1.16, 26.18], [-15.1, 0.08, 27.71], [-15.24, 2.28, 29.35], [-9.49, 1.1, 7.58], [-11.39, -0.01, 9.15], [-11.39, 2.19, 10.7], [-9.49, 1.1, 13.72], [-11.39, 0.0, 15.29], [-11.39, 2.19, 16.86], [-9.49, 1.1, 19.91], [-11.39, 0.0, 21.48], [-11.39, 2.19, 23.05], [-9.55, 1.11, 26.1], [-11.39, -0.0, 27.72], [-11.34, 2.19, 29.36], [-11.39, 4.38, 7.58], [-13.29, 3.28, 9.15], [-13.29, -1.09, 10.7], [-11.39, -2.19, 13.72], [-13.29, 3.29, 15.29], [-13.29, -1.1, 16.86], [-11.39, -2.19, 19.91], [-13.29, 3.29, 21.48], [-13.29, -1.1, 23.05], [-11.41, -2.19, 26.15], [-13.28, 3.36, 27.78], [-13.3, -1.03, 29.35], [-5.69, 1.1, 7.58], [-7.6, -0.01, 9.15], [-7.59, 2.19, 10.7], [-5.69, 1.1, 13.72], [-7.59, 0.0, 15.29], [-7.59, 2.19, 16.86], [-5.69, 1.1, 19.91], [-7.59, 0.0, 21.48], [-7.59, 2.19, 23.05], [-5.71, 1.0, 25.97], [-7.67, -0.08, 27.52], [-7.48, 2.11, 29.13], [-7.59, 4.38, 7.58], [-9.49, 3.28, 9.15], [-9.49, -1.09, 10.7], [-7.59, 4.38, 13.72], [-9.49, 3.29, 15.29], [-9.49, -1.1, 16.86], [-7.59, 4.38, 19.91], [-9.49, 3.29, 21.48], [-9.49, -1.1, 23.05], [-7.66, 4.31, 26.02], [-9.54, 3.3, 27.68], [-9.46, -1.11, 29.28], [-1.9, 1.1, 7.58], [-3.8, -0.01, 9.15], [-3.8, 2.19, 10.7], [-1.9, 1.1, 13.72], [-3.8, 0.0, 15.29], [-3.8, 2.19, 16.86], [-1.9, 1.1, 19.91], [-3.8, 0.0, 21.48], [-3.8, 2.19, 23.05], [-1.85, 1.06, 25.97], [-3.75, 0.04, 27.51], [-3.79, 2.2, 29.11], [-3.79, 4.38, 7.58], [-5.7, 3.28, 9.15], [-5.7, -1.09, 10.7], [-3.8, 4.38, 13.72], [-5.69, 3.29, 15.29], [-5.69, 5.48, 16.86], [-3.8, 4.38, 19.91], [-5.69, 3.29, 21.48], [-5.69, 5.48, 23.05], [-3.8, 4.4, 25.95], [-5.65, 3.2, 27.44], [-5.7, 5.4, 29.04], [-15.18, -2.19, 7.58], [-0.0, 6.57, 9.15], [-0.0, 2.19, 10.7], [-15.18, -2.19, 13.72], [0.0, 0.0, 15.29], [0.0, 2.19, 16.86], [-15.18, -2.19, 19.91], [0.0, 0.0, 21.48], [0.0, 2.19, 23.05], [-15.1, -2.12, 26.13], [-17.01, 3.27, 27.52], [-0.08, 2.17, 29.11], [-17.08, 1.1, 7.58], [-1.9, 3.28, 9.15], [-1.9, 5.48, 10.7], [-17.08, 1.1, 13.72], [-1.9, 3.29, 15.29], [-1.9, 5.48, 16.86], [-17.08, 1.1, 19.91], [-1.9, 3.29, 21.48], [-1.9, 5.48, 23.05], [-17.01, 1.06, 26.05], [-1.93, 3.29, 27.48], [-1.87, 5.46, 29.13], [-8.39, 3.42, 42.84], [-14.02, 3.43, 42.55], [-3.32, 3.42, 41.96], [-15.69, 1.78, 41.87], [-10.12, 1.77, 41.79], [-1.66, 1.78, 41.29], [-7.3, 1.78, 41.27], [-11.89, 3.42, 41.22], [-5.5, 3.42, 40.74], [-17.04, 0.13, 40.47], [-14.61, 1.78, 39.68], [-9.2, 1.78, 39.53], [-2.68, 1.78, 39.06], [-7.41, 3.43, 38.85], [-12.9, 3.42, 38.85], [-4.41, 3.42, 38.31], [-15.99, 0.14, 38.21], [-11.21, 1.78, 38.02], [-0.68, 1.78, 37.53], [-6.09, 1.78, 37.37], [-8.5, 3.42, 36.65], [-13.99, 3.45, 36.48], [-3.32, 3.39, 36.0], [-15.61, 1.65, 35.8], [-10.19, 1.81, 35.67], [-1.66, 1.62, 35.18], [-7.23, 1.81, 35.15], [-11.94, 3.44, 35.01], [-5.37, 3.39, 34.5], [-0.19, 3.47, 34.44], [-14.41, 1.75, 33.53], [-9.07, 1.8, 33.17], [-2.54, 1.76, 32.82], [-7.38, 3.65, 32.77], [-12.94, 3.65, 32.8], [-4.43, 3.18, 32.2], [-16.15, 0.35, 32.26], [-11.42, 1.82, 32.11], [-0.4, 1.73, 31.58], [-6.56, 1.81, 31.47], [-8.39, 0.14, 42.84], [-14.02, 0.14, 42.55], [-3.32, 0.13, 41.96], [-15.69, -1.51, 41.87], [-10.12, -1.52, 41.79], [-1.66, 5.07, 41.29], [-7.3, 5.07, 41.27], [-11.89, 0.13, 41.22], [-5.5, 0.14, 40.74], [-17.04, -3.15, 40.47], [-14.61, -1.51, 39.68], [-9.2, -1.51, 39.53], [-2.68, 5.07, 39.06], [-7.41, 0.14, 38.85], [-12.9, 0.14, 38.85], [-4.41, 0.14, 38.31], [-15.99, 3.42, 38.21], [-11.21, -1.51, 38.02], [-0.68, 5.07, 37.53], [-6.09, 5.06, 37.37], [-8.5, 0.14, 36.65], [-13.81, 0.09, 36.49], [-3.5, 0.19, 36.03], [-15.71, -1.38, 35.77], [-10.18, -1.54, 35.74], [-1.79, 5.22, 35.19], [-7.11, 5.06, 35.19], [-11.84, 0.11, 34.94], [-5.46, 0.19, 34.49], [-16.89, -3.22, 34.45], [-14.84, -1.47, 33.41], [-9.26, -1.51, 33.38], [-3.0, 5.11, 32.93], [-7.42, -0.05, 32.76], [-12.87, -0.08, 32.72], [-4.49, 0.44, 32.25], [-16.03, 3.15, 32.14], [-11.15, -1.56, 31.84], [-0.93, 5.1, 31.59], [-5.78, 5.09, 31.52]], "largest_force_eV_per_A": 0.02}, "notes_on_the_results": {"warnings": ["The Fermi level has reached r²SCAN's own conduction band, whose carriers hold it back, so the barriers are less sure. The edges are read just behind the relaxed atoms."]}, "run_times": ["structure search with the learned potential PET-MAD and D3 (188 atoms): 257 s on 16 vCPUs (AMD EPYC).", "r²SCAN+rVV10 potentials and edges of a bulk crystal in our DFT code (3 atoms): 6 s on 16 vCPUs (AMD EPYC).", "HSE06 band edges of a bulk crystal in our DFT code (3 atoms): 7 s on 16 vCPUs (AMD EPYC).", "r²SCAN+rVV10 relaxation of a slab in our DFT code, 5 runs (80 to 188 atoms): 133 to 3,984 s each on 16 vCPUs (AMD EPYC, Intel Xeon).", "r²SCAN+rVV10 single point of a slab in our DFT code, 2 runs (188 atoms): 347 to 500 s each on 60 vCPUs (Intel Xeon).", "r²SCAN+rVV10 single point of a slab in our DFT code, 3 runs (80 to 108 atoms): 90 to 205 s each on 16 vCPUs (AMD EPYC)."]}